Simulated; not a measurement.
{"formula": "Gd4NS3Cl3", "space_group": "P6_3mc", "property": "Bader charges", "method": {"name": "r²SCAN, with Bader's analysis of the density", "program": "our DFT code", "known_error": "In our tests on over 100 crystals, our DFT code's and VASP's mean charges of an element differed by 0.01 e in the median, and by about 0.3 e at most, in perchlorates, where our DFT code's match a calculation with all the electrons."}, "notes": ["A Bader charge is not an oxidation state: in a salt it's usually smaller, and in an alloy it also counts how the atoms share the space.", "Our own script averages the atoms' charges, and gives any maximum of the density on a bond between two like atoms of a non-metal or metalloid to those atoms.", "The remaining notes are on the crystal's structure and ground state.", "The gap in r²SCAN is typically 20 to 30% too narrow, by our tests.", "r²SCAN can choose the wrong magnetic order, or give one to a crystal that really has none."], "caution": "The crystal's structure or ground state is in some doubt; see the notes after the results.", "values": {"mean_charges_e": {"Gd": 1.98, "N": -1.7, "S": -1.29, "Cl": -0.78}, "mean_basin_volumes_Å3": {"Gd": 16.4, "N": 13.9, "S": 26.2, "Cl": 28.0}}, "structure": {"cell": {"a": 9.133, "c": 6.701}, "sites": [["Gd", "2b", "1/3", "2/3", 0], ["Gd", "6c", 0.2029, 0.7971, 0.4617], ["N", "2b", "1/3", "2/3", 0.3421], ["S", "6c", 0.4667, 0.5333, 0.7435], ["Cl", "6c", 0.1293, 0.8707, 0.0755]], "relaxed_in": "r²SCAN", "starting_structure": "a guess, made by putting other elements into another crystal's structure, and relaxing or resizing it with learned potentials"}, "ground_state": {"method": "r²SCAN", "program": "our DFT code", "energy_above_hull_meV_per_atom": 0, "magnetic_order": "antiferromagnetic", "kind_of_order_is_decided_in_this_method": false}, "notes_on_the_results": {"notes": ["The remaining notes are on the crystal's structure and ground state.", "The magnetic order is undecided, since the lowest states are too close to rank with confidence.", "The gap depends on the order: in r²SCAN and on the same k-points, another state, with a net moment of 7.0 μB per formula unit, has a gap that is 0.05 eV narrower."]}, "run_times": {"this_property": ["Our DFT code, r²SCAN single point with Bader charges (22 atoms, 96 k-points, spin-polarised): 5.5 min on 16 vCPUs (Intel Xeon)."]}}